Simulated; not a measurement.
{"material": "I4₁/a BaMoO₄(001) on Cmc2₁ Bi₂GeO₅(100)", "family": "junctions of semiconductors and insulators", "design": {"substrate": "Bi2GeO5", "film": "BaMoO4", "fit": 1}, "method": "One abrupt interface between two stoichiometric slabs in vacuum, at 0 K, with the film strained to the substrate. Indices are on the axes of each space group's standard setting. Each crystal was relaxed beforehand in r²SCAN+rVV10 in VASP. The learned potential PET-MAD ranked its faces and endings, and with D3 chose the arrangement, and but for magnetic metals and some other magnets set the film's thinning and inner displacements and each slab's far face, which DFT holds as they are. r²SCAN+rVV10 in our DFT code (PAW, 480 eV, dipole correction) relaxed up to 6 Å on each side of the interface, and the same atoms of each slab alone, for up to three pairs of endings. The values are those of the pair with the highest work of separation less the cost of its two cuts, which is the potential's less what the bare slabs gain in DFT. Band edges are those of the unstrained bulk crystals in HSE06, plus any spin–orbit shift, lined up by the atoms' potentials in each slab's middle, and followed to the interface along any field there. The spin–orbit shifts of Bi₂GeO₅ are HSE06's own, on that build. They're how far the whole zone's edges move, against the mean potential, when the coupling is turned on. The spin–orbit shifts of BaMoO₄ are from r²SCAN in VASP.", "check_against_measurements": {"summary": "The valence offsets were compared with published measurements on 103 pairs, whatever face was measured, and the conduction offsets on 40, many of them derived from measured gaps. They were 0.91 and 0.93 eV off (root mean square). Half of the valence offsets were within 0.38 eV, but 19 missed by over 1 eV, and the worst by 3.9 eV. Sorted afterwards, those with a face that is said to be made neutral by a partly filled plane, or with a warning of a field, did no better than predicting no change, and those with a gap of over 6 eV were about 1.2 eV off. The work and the dipole are unchecked. About a fifth of the library was added after this comparison: most of its magnets, ordered alloys and semimetals, every crystal of over 24 atoms, and those with Pr, Nd or a noble gas.", "properties": {"valence offset": {"bar": "missed, with a mean error in a change of 0.92 eV, against a bar of 0.35 and 1.76 for predicting no change", "least_change_taken_as_resolved": "0.95 eV"}, "conduction offset": {"bar": "missed, with a mean error in a change of 0.70 eV, against a bar of 0.35 and 1.42 for predicting no change", "least_change_taken_as_resolved": "0.95 eV"}}}, "known_limit": "Our DFT code often warns that a k-mesh, which is shifted off Γ, lacks the crystal's symmetry. For 107 bulk crystals with that warning, the HSE06 gaps were within 0.1 eV of VASP's. Its effect on the slabs is untested.", "warnings": ["Nothing tests how far the two crystals would react in time, or whether this interface could be grown. Other faces, endings or oxygen contents can give very different values."], "caution": "Some of these results are doubtful; see the notes after them.", "substrate": {"formula": "Bi2GeO5", "space_group": "Cmc2_1", "lattice_lengths_A": [15.671, 5.484, 5.356], "face": "(100)", "cells_in_the_ending": 1, "outer_planes_before_relaxing": "O₂, Bi₂ at 1.3 Å, O₂ at 2.4 Å (the cut goes through a plane of O₄, and leaves it partly filled, with O₂)", "on_the_relaxed_bare_face": "each element's outermost atom lies at a depth of 0.0 Å for O, 0.9 Å for Bi and 3.5 Å for Ge", "hse06_gap_eV": 3.43, "r2scan_rvv10_gap_without_spin_orbit_coupling_eV": 2.92, "spin_orbit_coupling_included": true, "bare_ionisation_energy_eV": 8.15, "bare_electron_affinity_eV": 4.72}, "film": {"formula": "BaMoO4", "space_group": "I4_1/a", "lattice_lengths_A": [5.588, 5.588, 12.626], "face": "(001)", "cells_in_the_ending": 1, "outer_planes_before_relaxing": "O₂, BaMo at 1.0 Å, O₂ at 2.0 Å", "on_the_relaxed_bare_face": "each element's outermost atom lies at a depth of 0.0 Å for O, 0.9 Å for Ba and 1.0 Å for Mo", "note": "The lattice lengths are the unstrained crystal's, and the bare levels the strained film's.", "hse06_gap_eV": 5.52, "r2scan_rvv10_gap_without_spin_orbit_coupling_eV": 4.45, "spin_orbit_coupling_included": true, "bare_ionisation_energy_eV": 8.03, "bare_electron_affinity_eV": 2.51}, "fit": "1 cell of BaMoO₄(001) on 1 of Bi₂GeO₅(100), with [010] along [001], in 29.4 Å² and 84 atoms; the film is strained by −1.9% and −4.2% in the plane and +2.6% along its normal", "values": {"valence_offset_eV": -0.63, "conduction_offset_eV": 1.46, "work_of_separation_J_per_m2": 0.93, "shortest_distance_across_A": 2.46, "interface_dipole_eV": -0.75, "alignment": "straddling (type I), with the lower conduction edge in Bi₂GeO₅ and the higher valence edge in Bi₂GeO₅"}, "standard_errors": {}, "definitions": {"valence_offset_eV": "The film's valence edge less the substrate's.", "conduction_offset_eV": "The film's conduction edge less the substrate's.", "work_of_separation_J_per_m2": "The energy to part the interface into two relaxed slabs, with the film still strained.", "shortest_distance_across_A": "The shortest distance between an atom of the substrate and one of the film.", "interface_dipole_eV": "How far joining raises the film's levels against the substrate's, from where a common vacuum level puts them."}, "search": ["the learned potential PET-MAD, with D3's dispersion, relaxed 32 placings, and has a work of separation of 0.90 J/m² for this one", "Bi₂GeO₅ ends, before relaxing and in one cell of its face, in O₂, Bi₂ at 1.3 Å, O₂ at 2.4 Å (the cut goes through a plane of O₄, and leaves it partly filled, with O₂)", "BaMoO₄ ends, before relaxing and in one cell of its face, in O₂, BaMo at 1.0 Å, O₂ at 2.0 Å"], "other_endings": [], "bonding": "shortest distance across 2.46 Å (O–Bi, the film's atom first); contacts within 1.17 times their covalent radii and 0.7 Å of both atoms' shortest: O–Bi 3.4 per nm² at 2.46 Å, Ba–O 6.8 per nm² at 2.78–2.80 Å", "structure": {"cell_A": [[5.356, 0.0, 0.0], [0.0, 5.484, 0.0], [0.0, 0.0, 56.0]], "symbols": "O O Bi Bi O O Ge Ge O O O O Bi Bi O O O O Bi Bi O O Ge Ge O O O O Bi Bi O O O O Bi Bi O O Ge Ge O O O O Bi Bi O O O O Ba Mo O O O O Ba Mo O O O O Ba Mo O O O O Ba Mo O O O O Ba Mo O O O O Ba Mo O O", "substrate_atoms": 48, "positions_from_the_learned_potential_A": [[1.81, 4.87, 6.88], [4.49, 0.64, 6.88], [5.33, 4.47, 7.77], [2.65, 1.03, 7.77], [3.41, 5.01, 9.26], [0.73, 0.48, 9.26], [0.23, 1.7, 10.38], [2.9, 3.8, 10.38], [3.95, 2.35, 10.09], [1.27, 3.14, 10.09], [0.36, 1.16, 12.03], [3.04, 4.34, 12.03], [2.69, 1.23, 13.03], [0.02, 4.26, 13.03], [4.14, 0.05, 14.3], [1.46, 5.43, 14.3], [1.46, 2.69, 14.32], [4.14, 2.79, 14.32], [0.02, 1.52, 15.59], [2.69, 3.97, 15.59], [3.13, 1.81, 16.71], [0.45, 3.68, 16.71], [0.17, 4.46, 18.23], [2.84, 1.03, 18.23], [3.81, 4.99, 18.23], [1.13, 0.49, 18.23], [0.45, 3.68, 19.75], [3.13, 1.81, 19.75], [2.69, 3.97, 20.86], [0.02, 1.52, 20.86], [4.14, 2.79, 22.13], [1.46, 2.69, 22.13], [1.46, 5.43, 22.16], [4.14, 0.05, 22.16], [0.02, 4.26, 23.43], [2.69, 1.23, 23.43], [3.02, 4.33, 24.39], [0.38, 1.13, 24.48], [0.23, 1.74, 26.1], [2.9, 3.84, 26.05], [3.94, 2.4, 26.35], [1.27, 3.2, 26.35], [0.67, 0.62, 27.35], [3.44, 5.1, 27.1], [2.65, 1.02, 28.64], [5.31, 4.38, 28.72], [4.41, 0.47, 29.75], [1.91, 4.71, 29.42], [1.17, 3.69, 49.12], [5.16, 0.72, 49.12], [3.17, 2.21, 48.17], [0.49, 4.95, 48.11], [1.81, 0.18, 47.15], [4.53, 4.22, 47.15], [4.58, 1.51, 45.92], [1.76, 2.9, 45.92], [3.17, 4.95, 44.92], [0.49, 2.21, 44.91], [5.14, 3.47, 43.89], [1.2, 0.94, 43.89], [3.88, 0.95, 42.71], [2.46, 3.47, 42.71], [0.49, 4.95, 41.68], [3.17, 2.21, 41.69], [4.41, 2.92, 40.66], [1.92, 1.49, 40.67], [1.92, 4.23, 39.46], [4.41, 0.18, 39.46], [0.49, 2.2, 38.44], [3.17, 4.95, 38.43], [2.46, 0.73, 37.42], [3.88, 3.69, 37.42], [1.2, 3.69, 36.23], [5.14, 0.73, 36.23], [3.15, 2.16, 35.22], [0.45, 4.93, 35.21], [1.65, 0.23, 34.16], [4.46, 4.27, 34.27], [4.54, 1.39, 32.85], [1.49, 3.08, 33.27], [3.05, 4.87, 31.94], [0.49, 2.28, 32.07], [5.13, 3.53, 31.03], [1.64, 1.42, 31.05]], "relaxed_positions_A": [[1.81, 4.87, 6.88], [4.49, 0.64, 6.88], [5.33, 4.47, 7.77], [2.65, 1.03, 7.77], [3.41, 5.01, 9.26], [0.73, 0.48, 9.26], [0.23, 1.7, 10.38], [2.9, 3.8, 10.38], [3.95, 2.35, 10.09], [1.27, 3.14, 10.09], [0.36, 1.16, 12.03], [3.04, 4.34, 12.03], [2.69, 1.23, 13.03], [0.02, 4.26, 13.03], [4.14, 0.05, 14.3], [1.46, 5.43, 14.3], [1.46, 2.69, 14.32], [4.14, 2.79, 14.32], [0.02, 1.52, 15.59], [2.69, 3.97, 15.59], [3.13, 1.81, 16.71], [0.45, 3.68, 16.71], [0.17, 4.46, 18.23], [2.84, 1.03, 18.23], [3.81, 4.99, 18.23], [1.13, 0.49, 18.23], [0.45, 3.68, 19.75], [3.13, 1.81, 19.75], [2.69, 3.97, 20.86], [0.02, 1.52, 20.86], [4.14, 2.79, 22.13], [1.46, 2.69, 22.13], [1.46, 5.43, 22.16], [4.14, 0.05, 22.16], [0.02, 4.26, 23.43], [2.69, 1.23, 23.43], [3.0, 4.33, 24.37], [0.37, 1.13, 24.47], [0.22, 1.73, 26.09], [2.89, 3.84, 26.04], [3.94, 2.41, 26.34], [1.26, 3.19, 26.34], [0.66, 0.61, 27.34], [3.43, 5.1, 27.09], [2.64, 1.02, 28.64], [5.3, 4.37, 28.72], [4.4, 0.47, 29.74], [1.9, 4.7, 29.41], [1.18, 3.68, 49.1], [5.16, 0.72, 49.09], [3.17, 2.2, 48.15], [0.49, 4.94, 48.09], [1.81, 0.18, 47.13], [4.54, 4.22, 47.12], [4.58, 1.51, 45.9], [1.77, 2.89, 45.9], [3.17, 4.94, 44.89], [0.5, 2.2, 44.88], [5.14, 3.46, 43.87], [1.21, 0.94, 43.87], [3.89, 0.94, 42.68], [2.46, 3.46, 42.68], [0.49, 4.94, 41.66], [3.17, 2.2, 41.67], [4.42, 2.92, 40.64], [1.92, 1.48, 40.64], [1.92, 4.22, 39.43], [4.42, 0.18, 39.43], [0.49, 2.2, 38.42], [3.17, 4.94, 38.41], [2.46, 0.72, 37.39], [3.88, 3.68, 37.39], [1.21, 3.68, 36.21], [5.14, 0.72, 36.21], [3.15, 2.15, 35.21], [0.45, 4.92, 35.19], [1.64, 0.23, 34.13], [4.45, 4.27, 34.26], [4.53, 1.39, 32.85], [1.48, 3.08, 33.28], [3.05, 4.87, 31.94], [0.49, 2.28, 32.06], [5.14, 3.54, 31.04], [1.64, 1.42, 31.04]], "largest_force_eV_per_A": 0.047}, "notes_on_the_results": {"warnings": ["Bi₂GeO₅'s bare levels, and so the dipole, are those of its partly filled plane, and may be far from a real surface's. So may the line-up, where the crystals hardly bond.", "In the slab of BaMoO₄, the elements' potentials have shifted from the bulk's by amounts that differ by 0.29 eV, and their mean places its edges.", "In the joined cell, through much of the slab of Bi₂GeO₅, some distances between neighbours have changed by about 0.3 Å beyond any strain, so it may no longer have the structure that is named.", "The comparison with measurements had no search of the whole zone, and took every spin–orbit shift from r²SCAN, so it doesn't test how the edges of Bi₂GeO₅ are found here."]}, "run_times": ["structure search with the learned potential PET-MAD and D3 (84 atoms): 237 s on 16 vCPUs (AMD EPYC).", "r²SCAN+rVV10 potentials and edges of a bulk crystal in our DFT code, 2 runs (12 to 16 atoms): 6 to 19 s each on 16 vCPUs (AMD EPYC).", "HSE06 band edges of a bulk crystal in our DFT code, 2 runs (12 to 16 atoms): 9 to 34 s each on 16 vCPUs (AMD EPYC, Intel Xeon).", "r²SCAN+rVV10 relaxation of a slab in our DFT code, 3 runs (36 to 84 atoms): 22 to 119 s each on 16 vCPUs (AMD EPYC).", "r²SCAN+rVV10 single point of a slab in our DFT code, 3 runs (36 to 84 atoms): 17 to 76 s each on 16 vCPUs (AMD EPYC).", "HSE06 band edges of Bi₂GeO₅, at listed points and over the zone, in our DFT code (16 atoms): 24 s on 16 vCPUs (Intel Xeon).", "HSE06 band edges of Bi₂GeO₅ over the zone, without and with spin–orbit coupling, each started from r²SCAN, in our DFT code (16 atoms): 368 s on 16 vCPUs (Intel Xeon).", "HSE06 band edges of BaMoO₄, at listed points and over the zone, in our DFT code (12 atoms): 17 s on 16 vCPUs (AMD EPYC)."]}